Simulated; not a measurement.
{"formula": "RbSb2Cl7", "space_group": "P-1", "property": "Bader charges", "method": {"name": "r²SCAN+rVV10, with Bader's analysis of the density", "program": "our DFT code", "known_error": "In our tests on over 100 crystals, our DFT code's and VASP's mean charges of an element differed by 0.01 e in the median, and by about 0.3 e at most, in perchlorates, where our DFT code's match a calculation with all the electrons."}, "notes": ["Sites are numbered by element in the order of the structure's list, and are given only where an element's atoms differ by 0.05 e or more.", "A Bader charge is not an oxidation state: in a salt it's usually smaller, and in an alloy it also counts how the atoms share the space.", "Our own script averages the atoms' charges, and gives any maximum of the density on a bond between two like atoms of a non-metal or metalloid to those atoms.", "The values leave out spin–orbit coupling.", "The remaining notes are on the crystal's structure and ground state.", "The gap of a halide in r²SCAN+rVV10 is typically 25 to 35% too narrow, by our tests."], "values": {"mean_charges_e": {"Rb": 0.89, "Sb": 1.7, "Cl": -0.61}, "charges_of_unlike_sites_e": {"Cl1": -0.59, "Cl2": -0.63, "Cl3": -0.64, "Cl4": -0.65, "Cl5": -0.58, "Cl6": -0.58, "Cl7": -0.62}, "mean_basin_volumes_Å3": {"Rb": 28.0, "Sb": 20.5, "Cl": 32.0}}, "structure": {"cell": {"a": 6.873, "b": 8.956, "c": 10.58, "alpha": 76.93, "beta": 74.68, "gamma": 72.79}, "sites": [["Rb", "2i", 0.0839, 0.1761, 0.1449], ["Sb", "2i", 0.292, 0.6405, 0.1565], ["Sb", "2i", 0.4697, 0.2554, 0.5031], ["Cl", "2i", 0.083, 0.2563, 0.8075], ["Cl", "2i", 0.255, 0.5007, 0.9866], ["Cl", "2i", 0.2103, 0.3504, 0.3464], ["Cl", "2i", 0.2477, 0.8431, 0.344], ["Cl", "2i", 0.3145, 0.945, 0.6302], ["Cl", "2i", 0.3271, 0.5651, 0.6384], ["Cl", "2i", 0.3405, 0.8667, 0.982]], "relaxed_in": "r²SCAN+rVV10", "starting_structure": "a guess, made by putting other elements into another crystal's structure, and relaxing or resizing it with learned potentials"}, "ground_state": {"method": "r²SCAN+rVV10", "program": "our DFT code", "energy_above_hull_meV_per_atom": 0, "magnetic_order": "none"}, "run_times": {"this_property": ["Our DFT code, r²SCAN+rVV10 single point with Bader charges (20 atoms, 72 k-points): 35 s on 16 vCPUs (Intel Xeon)."]}}